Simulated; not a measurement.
{"property": "how strain changes a point defect's energies", "host": "bixbyite Y2O3", "formula": "Y2O3", "defect": "Al on a site of Y paired with N on a site of O", "symbol": "Al_Y–N_O", "method": "Plane-wave PAW DFT, in a supercell of 160 sites with one k-point away from Γ, Gaussian smearing of 0.01 eV and no symmetry, at 0 K and without vibrations, dispersion or spin–orbit coupling. Each charge starts from its own lowest site, structure and spin, which a search of many sites, rebonded shapes and random moves had found in r²SCAN and HSE06, without strain and with an older build. HSE06 relaxed the atoms to 0.005 eV/Å without strain, and to 0.01 at each strain of the series. DD-r²SCAN and r²SCAN each moved the atoms again, without strain. Each method has its own lattice and elastic constants, and its cutoff's middle is 510 eV in HSE06, 570 eV in DD-r²SCAN and 570 eV in r²SCAN. DD-r²SCAN is a dielectric-dependent global hybrid on r²SCAN, whose 26.7% of exact exchange is the inverse of r²SCAN's optical permittivity. Each relaxed cell was searched for lower electronic states, with an open shell's net spin held. A strained one starts from the unstrained structure and magnetic order, so another form may come lower under strain. Dipoles come from the stress less the perfect supercell's, averaged over the defect's own symmetry. Charged formation energies have Kumagai and Oba's correction, with r²SCAN's static permittivity and its slope in the strain. Their dipoles take the band edge's own slope, in place of the program's estimated offset.", "known_error": "Against measurements, and as a share of their mean size, HSE06 missed the volumes of 12 dopants in Si, Ge, GaAs and diamond by 20% on average, the pressure shifts of 16 levels in Si, Ge, GaAs and InP by 19%, and the traceless dipoles of 6 defects in Si and diamond by 26%, with every clear sign right. Most of those levels' shifts are largely the band's own. No other host was checked, and so no oxide or nitride.", "definitions": "Strain and stress are positive in tension. The conventional cell's a lies along x and its b in the plane of x and y, and tensors are listed as xx, yy, zz, yz, xz and xy. The elastic dipole is minus the formation energy's slope in the strain, with the atoms' chemical potentials fixed. The relaxation volume is that energy's slope in the pressure, where 1 Å³ is 6.24 meV/GPa. It's the crystal's change of volume at a fixed number of sites. An atom's listed neighbours are only its nearest, and may leave out bonds that are over about a tenth longer. A charged defect's values depend on where its electrons go, and have the Fermi level tied to the valence band's top unless they name the conduction band. Where a strain splits either edge, dipoles and slopes take its mean, while the series takes the highest valence state and the lowest conduction one. Under biaxial strain the crystal is a film on the named plane with a free face, and under uniaxial stress a bar along the named direction with free sides, both by linear elasticity. Slopes are for the printed orientation under each equivalent plane or direction. The series takes at each sign the one that lowers the energy most, as if the defect could turn. Each charge is oriented and turned by itself, so the difference of two charges' printed slopes needn't be a level's. The values hold only for the printed form and its copies under the host's symmetry. Any form on an unlike site or along an unlike bond wasn't strained, though it can lie close in energy and have slopes of the other sign.", "notes": ["By the search it can also take the charge +3 and +4, at which it wasn't strained.", "All the methods share a supercell and k-point that needn't have the host's symmetry. Where an unpaired electron has nearly equal orbitals to choose from, that can pick one or turn the dipole."], "host_crystal": {"space_group": "Ia-3", "a_b_c_Å": {"HSE06": [10.587, 10.587, 10.587], "DD-r²SCAN": [10.566, 10.566, 10.566], "r²SCAN": [10.609, 10.609, 10.609]}, "volume_per_atom_Å3": {"HSE06": 14.83, "DD-r²SCAN": 14.75, "r²SCAN": 14.93}, "bulk_modulus_GPa": {"HSE06": 149, "DD-r²SCAN": 156, "r²SCAN": 149}, "elastic_constants_in_HSE06_GPa": {"C11": 226, "C12": 110, "C44": 76}, "band_gap_eV": {"HSE06": 5.69, "DD-r²SCAN": 6.87, "r²SCAN": 4.67}, "gap_under_pressure_meV_per_GPa": {"HSE06": 28.9, "DD-r²SCAN": 29.2, "r²SCAN": 27.2}, "dipole_to_add_per_unit_charge_for_the_conduction_band_in_HSE06_eV": [4.3, 4.3, 4.3, 0.0, 0.0, 0.0]}, "states": [{"charge": 2, "net_spin_μB": 1, "structure_in_HSE06": {"point_group_within_0.04_Å": "1", "in_words": "One N lies between the sites, with 1 O at 1.39 Å, 1 Al at 1.92 Å and 1 Y at 2.38 Å. One Al has 3 O at 1.78 to 1.81 Å and 1 N at 1.92 Å, and lies 0.60 Å from a site of Y, which in the perfect crystal has 6 neighbours at a mean 2.28 Å. A site of O, which in the perfect crystal has 4 neighbours at a mean 2.28 Å, is empty, with 3 Y at 2.40 to 2.49 Å and 1 Al at 2.81 Å from its middle. The host's other largest moves are O by 0.34 Å. The largest moments, in μB, are 0.67 on N and 0.19 on O.", "nearest_atoms_Å": ["N -0.38 0.29 -0.38", "Al 0.82 0.81 1.01", "O -0.82 1.53 -0.80", "O 1.86 -0.45 1.74", "O 1.93 1.70 -0.11", "O -0.17 1.95 2.00", "Y -2.09 0.12 -2.04", "Y 0.79 -2.19 -2.38", "Y -2.04 -2.13 0.88"]}, "Bader_charges_and_volumes_in_HSE06": "N -0.71 e and 16.2 Å³; Al +2.54 e and 3.8 Å³; the perfect host's O -1.49 e and 16.2 Å³; the perfect host's Y +2.23 e and 12.8 Å³", "elastic_dipole_eV": {"HSE06": [-3.0, -5.2, -1.2, 2.0, 1.7, 6.4], "DD-r²SCAN": [-3.9, -6.4, -2.0, 1.9, 2.1, 6.5], "r²SCAN": [-3.4, -6.0, -1.7, 1.8, 2.0, 6.2]}, "relaxation_volume_Å3": {"HSE06": -3.4, "DD-r²SCAN": -4.2, "r²SCAN": -4.0}, "relaxation_volume_with_the_Fermi_level_at_the_conduction_band_Å3": {"HSE06": 5.9, "DD-r²SCAN": 5.1, "r²SCAN": 4.7}, "slopes_of_the_formation_energy": {"meV_per_%_of_biaxial_strain": {"(0 0 1)": {"HSE06": 70, "DD-r²SCAN": 83, "r²SCAN": 77}, "(0 1 0)": {"HSE06": -9, "DD-r²SCAN": -5, "r²SCAN": -8}, "(1 0 0)": {"HSE06": 35, "DD-r²SCAN": 46, "r²SCAN": 42}}, "meV_per_%_of_strain_under_uniaxial_stress": {"[1 1 0]": {"HSE06": -48, "DD-r²SCAN": -44, "r²SCAN": -43}, "[1 -1 0]": {"HSE06": 104, "DD-r²SCAN": 110, "r²SCAN": 105}, "[1 0 -1]": {"HSE06": 17, "DD-r²SCAN": 22, "r²SCAN": 20}, "[1 0 1]": {"HSE06": -24, "DD-r²SCAN": -27, "r²SCAN": -27}, "[0 1 -1]": {"HSE06": 38, "DD-r²SCAN": 41, "r²SCAN": 38}, "[0 1 1]": {"HSE06": -10, "DD-r²SCAN": -4, "r²SCAN": -4}}}}, {"charge": 0, "net_spin_μB": 1, "structure_in_HSE06": {"point_group_within_0.04_Å": "1", "in_words": "One Al has 3 O at 1.84 to 1.88 Å and 1 N at 1.95 Å, and lies 0.33 Å from a site of Y, which in the perfect crystal has 6 neighbours at a mean 2.28 Å. One N has 1 Al at 1.95 Å and 3 Y at 2.46 to 2.55 Å, and lies 0.54 Å from a site of O, which in the perfect crystal has 4 neighbours at a mean 2.28 Å. The host's other largest moves are O by 0.45 Å and O by 0.38 Å. The largest moments, in μB, are 0.76 on N.", "nearest_atoms_Å": ["N -0.40 0.67 0.58", "Al 0.40 -0.67 -0.58", "O 1.59 -1.69 0.37", "O 1.55 0.42 -1.54", "O -0.48 -1.86 -1.73", "Y 0.46 2.02 2.44", "Y -2.21 2.00 -0.61", "Y -2.22 -0.30 2.10", "O -1.36 0.90 -2.29"]}, "Bader_charges_and_volumes_in_HSE06": "Al +2.53 e and 3.9 Å³; N -1.56 e and 19.8 Å³", "elastic_dipole_eV": {"HSE06": [-10.7, -9.7, -7.5, -1.1, 0.0, -1.4], "DD-r²SCAN": [-11.4, -10.3, -8.1, -1.1, 0.0, -1.4], "r²SCAN": [-11.0, -9.9, -7.8, -1.1, 0.0, -1.4]}, "relaxation_volume_Å3": {"HSE06": -10.0, "DD-r²SCAN": -10.2, "r²SCAN": -10.3}, "slopes_of_the_formation_energy": {"meV_per_%_of_biaxial_strain": {"(0 0 1)": {"HSE06": 130, "DD-r²SCAN": 136, "r²SCAN": 131}, "(0 1 0)": {"HSE06": 87, "DD-r²SCAN": 92, "r²SCAN": 88}, "(1 0 0)": {"HSE06": 68, "DD-r²SCAN": 69, "r²SCAN": 67}}, "meV_per_%_of_strain_under_uniaxial_stress": {"[1 1 0]": {"HSE06": 69, "DD-r²SCAN": 72, "r²SCAN": 70}, "[1 -1 0], [1 0 -1], [1 0 1]": {"HSE06": 35, "DD-r²SCAN": 38, "r²SCAN": 35}, "[0 1 -1]": {"HSE06": 14, "DD-r²SCAN": 15, "r²SCAN": 14}, "[0 1 1]": {"HSE06": 41, "DD-r²SCAN": 41, "r²SCAN": 40}}}}, {"charge": -1, "net_spin_μB": 0, "structure_in_HSE06": {"point_group_within_0.1_Å": "1", "in_words": "One N has 1 Al at 1.91 Å and 3 Y at 2.31 to 2.37 Å, and lies 0.41 Å from a site of O, which in the perfect crystal has 4 neighbours at a mean 2.28 Å. One Al has 3 O at 1.87 to 1.94 Å and 1 N at 1.91 Å, and lies 0.27 Å from a site of Y, which in the perfect crystal has 6 neighbours at a mean 2.28 Å. The host's other largest moves are O by 0.48 Å, O by 0.42 Å and O by 0.41 Å.", "nearest_atoms_Å": ["N -0.43 -0.63 -0.57", "Al 0.43 0.63 0.57", "O 1.65 -0.35 1.60", "O 1.63 1.75 -0.34", "O -0.43 1.92 1.75", "Y 0.50 -1.88 -2.28", "Y -2.03 -1.87 0.62", "Y -2.06 0.38 -1.96", "O -1.27 -0.83 2.38", "O -1.29 2.21 -1.13"]}, "Bader_charges_and_volumes_in_HSE06": "N -2.12 e and 20.7 Å³; Al +2.52 e and 4.1 Å³", "elastic_dipole_eV": {"HSE06": [-10.7, -8.1, -8.1, -1.8, -0.4, -0.4], "DD-r²SCAN": [-11.5, -8.8, -8.8, -1.7, -0.4, -0.4], "r²SCAN": [-10.9, -8.3, -8.3, -1.7, -0.4, -0.4]}, "relaxation_volume_Å3": {"HSE06": -9.6, "DD-r²SCAN": -9.9, "r²SCAN": -9.9}, "relaxation_volume_with_the_Fermi_level_at_the_conduction_band_Å3": {"HSE06": -14.3, "DD-r²SCAN": -14.6, "r²SCAN": -14.2}, "slopes_of_the_formation_energy": {"meV_per_%_of_biaxial_strain": {"(0 0 1), (0 1 0)": {"HSE06": 109, "DD-r²SCAN": 115, "r²SCAN": 109}, "(1 0 0)": {"HSE06": 57, "DD-r²SCAN": 61, "r²SCAN": 57}}, "meV_per_%_of_strain_under_uniaxial_stress": {"[1 1 0], [1 0 1]": {"HSE06": 48, "DD-r²SCAN": 51, "r²SCAN": 49}, "[1 -1 0], [1 0 -1]": {"HSE06": 39, "DD-r²SCAN": 42, "r²SCAN": 39}, "[0 1 -1]": {"HSE06": 2, "DD-r²SCAN": 4, "r²SCAN": 2}, "[0 1 1]": {"HSE06": 44, "DD-r²SCAN": 45, "r²SCAN": 43}}}}], "levels": [{"transition": "(+2/0)", "above_the_valence_band_eV": {"HSE06": 2.28, "DD-r²SCAN": 2.87, "r²SCAN": 1.41}, "growth_of_its_distance_from_the_valence_band_meV_per_GPa": {"HSE06": -21, "DD-r²SCAN": -19, "r²SCAN": -20}, "growth_of_its_distance_from_the_conduction_band_meV_per_GPa": {"HSE06": 50, "DD-r²SCAN": 48, "r²SCAN": 47}}, {"transition": "(0/-1)", "above_the_valence_band_eV": {"HSE06": 2.79, "DD-r²SCAN": 3.66, "r²SCAN": 2.06}, "growth_of_its_distance_from_the_valence_band_meV_per_GPa": {"HSE06": 2, "DD-r²SCAN": 2, "r²SCAN": 3}, "growth_of_its_distance_from_the_conduction_band_meV_per_GPa": {"HSE06": 27, "DD-r²SCAN": 28, "r²SCAN": 25}}], "agreement_of_the_methods": "Each of the defect's volumes and slopes has 3 methods. Of the 29 that aren't close to zero, they agree on every sign, and their range is a median 6% of the largest size. They agree on the order of the charges' volumes.", "series_in_HSE06": {"hydrostatic_pressure": {"volume_change_%": [-1.5, 0.0, 1.5], "pressure_GPa": [2.31, 0.0, -2.16], "band_gap_eV": [5.75, 5.685, 5.621], "charge_+2": {"change_in_formation_energy_meV": [-57, 0, 37], "the_same_at_the_conduction_band_meV": [73, 0, -91], "mean_distance_from_N_to_its_1_nearest_O_Å": [1.386, 1.386, 1.386], "mean_distance_from_Al_to_its_3_nearest_O_Å": [1.798, 1.8, 1.804]}, "charge_0": {"change_in_formation_energy_meV": [-145, 0, 135], "mean_distance_from_Al_to_its_3_nearest_O_Å": [1.853, 1.856, 1.86], "mean_distance_from_N_to_its_1_nearest_Al_Å": [1.938, 1.946, 1.953]}, "charge_-1": {"change_in_formation_energy_meV": [-140, 0, 131], "mean_distance_from_N_to_its_1_nearest_Al_Å": [1.905, 1.914, 1.924], "mean_distance_from_Al_to_its_3_nearest_O_Å": [1.889, 1.896, 1.904]}, "(+2/0)_above_the_valence_band_eV": [2.239, 2.284, 2.332], "(0/-1)_above_the_valence_band_eV": [2.797, 2.792, 2.788]}, "biaxial_strain_on_(0 0 1)_unless_another_is_named": {"strain_%": [-2.0, -1.0, 0.0, 1.0, 2.0], "stress_GPa": [-4.82, -2.34, 0.0, 2.22, 4.31], "volume_change_per_unit_strain": 1.02, "band_gap_eV": [5.732, 5.714, 5.685, 5.617, 5.537], "rise_of_the_valence_top_beyond_its_mean_slope_meV": [33, 13, 0, 23, 56], "charge_+2": {"plane": ["(0 0 1)", "(0 0 1)", null, "(0 1 0)", "(0 1 0)"], "change_in_formation_energy_meV": [-137, -59, 0, 30, 66], "the_same_at_the_conduction_band_meV": [-43, -2, 0, -107, -230], "mean_distance_from_N_to_its_1_nearest_O_Å": [1.386, 1.386, 1.386, 1.386, 1.386], "mean_distance_from_Al_to_its_3_nearest_O_Å": [1.797, 1.799, 1.8, 1.804, 1.807]}, "charge_0": {"plane": ["(0 0 1)", "(0 0 1)", null, "(1 0 0)", "(1 0 0)"], "change_in_formation_energy_meV": [-296, -140, 0, 62, 112], "mean_distance_from_Al_to_its_3_nearest_O_Å": [1.85, 1.853, 1.856, 1.857, 1.859], "mean_distance_from_N_to_its_1_nearest_Al_Å": [1.939, 1.942, 1.946, 1.952, 1.96]}, "charge_-1": {"plane": ["(0 0 1)", "(0 0 1)", null, "(1 0 0)", "(1 0 0)"], "change_in_formation_energy_meV": [-275, -128, 0, 29, 35], "mean_distance_from_N_to_its_1_nearest_Al_Å": [1.904, 1.909, 1.914, 1.922, 1.93], "mean_distance_from_Al_to_its_3_nearest_O_Å": [1.885, 1.891, 1.896, 1.9, 1.902]}, "(+2/0)_above_the_valence_band_eV": [2.204, 2.244, 2.284, 2.3, 2.307], "(0/-1)_above_the_valence_band_eV": [2.813, 2.803, 2.792, 2.759, 2.714]}, "uniaxial_stress_along_[1 1 0]_unless_another_is_named": {"strain_%": [-1.0, 0.0, 1.0], "stress_GPa": [-1.86, 0.0, 1.8], "volume_change_per_unit_strain": 0.41, "band_gap_eV": [5.696, 5.685, 5.658], "rise_of_the_valence_top_beyond_its_mean_slope_meV": [5, 0, 8], "charge_+2": {"direction": ["[1 -1 0]", null, "[1 1 0]"], "change_in_formation_energy_meV": [-99, 0, -38], "the_same_at_the_conduction_band_meV": [-78, 0, -93], "mean_distance_from_N_to_its_1_nearest_O_Å": [1.386, 1.386, 1.386], "mean_distance_from_Al_to_its_3_nearest_O_Å": [1.797, 1.8, 1.799]}, "charge_0": {"direction": ["[1 1 0]", null, "[0 1 -1]"], "change_in_formation_energy_meV": [-73, 0, 12], "mean_distance_from_Al_to_its_3_nearest_O_Å": [1.855, 1.856, 1.856], "mean_distance_from_N_to_its_1_nearest_Al_Å": [1.945, 1.946, 1.943]}, "charge_-1": {"direction": ["[1 1 0]", null, "[0 1 -1]"], "change_in_formation_energy_meV": [-56, 0, -8], "mean_distance_from_N_to_its_1_nearest_Al_Å": [1.91, 1.914, 1.913], "mean_distance_from_Al_to_its_3_nearest_O_Å": [1.895, 1.896, 1.897]}, "(+2/0)_above_the_valence_band_eV": [2.297, 2.284, 2.309], "(0/-1)_above_the_valence_band_eV": [2.809, 2.792, 2.772]}}, "run_times": ["HSE06 relaxation and search for lower states of the perfect supercell, in the DFT code (160 atoms): 39 s on one H200.", "HSE06 relaxation and search for lower states, in the DFT code, 3 runs (160 atoms): 56 to 59 s each on one H100.", "HSE06 relaxations and searches for lower states under strain of the perfect supercell, in the DFT code, 5 runs (160 atoms): 63 to 134 s each on one H200.", "HSE06 relaxations and searches for lower states under strain of the perfect supercell, in the DFT code, 2 runs (160 atoms): 76 to 123 s each on one H100.", "HSE06 relaxations and searches for lower states under strain, in the DFT code, 3 runs (160 atoms): 272 to 331 s each on one H100.", "DD-r²SCAN relaxation and search for lower states of the perfect supercell, in the DFT code (160 atoms): 51 s on one H200.", "DD-r²SCAN relaxation and search for lower states, in the DFT code, 3 runs (160 atoms): 52 to 66 s each on one H100.", "r²SCAN relaxation and search for lower states of the perfect supercell, in the DFT code (160 atoms): 117 s on 16 vCPUs (AMD EPYC).", "r²SCAN relaxation and search for lower states, in the DFT code, 3 runs (160 atoms): 228 to 427 s each on 16 vCPUs (Intel Xeon 6975P-C, Intel Xeon Platinum 8488C)."]}